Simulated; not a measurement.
{"title": "Ordered monolayers of R–SH (R = ethyl) on bare RuAl(110)", "method": "Plane-wave PAW DFT in VASP 6.6.1, at 0 K with no vibrations. rev-vdW-DF2 relaxed the structures, and r²SCAN+rVV10, optB88-vdW and BEEF-vdW are single points on those. The three vdW-DFs use VASP's recommended PAW datasets at 500 eV, and r²SCAN+rVV10 harder ones at 600 eV. The single points have real-space projectors, a dipole correction and on a metal a finer mesh of k-points than the relaxations. Smearing is Gaussian, of 0.15 eV on a metal and otherwise 0.03, and energies are extrapolated to none. At each density, rigid molecules with extended chains were packed from random starts, the learned potential PET-MAD-S with D3 relaxed and varied the best of those, and DFT relaxed the lowest few. The free molecule is the lowest of up to four conformers, with its chain extended. Where a layer seemed to lie too high it had a further start, which was built from a like layer with another tail or on a like face, or came from a longer search on the potential.", "known_errors": "This kind of calculation missed our marks against measured monolayers, each of which was compared at its measured density, or else at the one with the lowest energy per molecule. For 33 layers the change of work function was off by 0.5 to 0.6 eV (69 to 87%, by the functional), mostly too negative, which is about as poor as guessing one value. Only 8 of those were measured from a clean face, and there rev-vdW-DF2 was off by 0.4 eV (56%). The tilts of 22 were off by 23° (109%), mostly too large. The thicknesses of 13 were off by 18%, and the densities of 18 by 19%, both mostly too small. The energies are unchecked. A second, harder search of 55 random layers found a packing over 0.1 eV lower for 3 of them, by up to 0.3 eV (16%). It moved their changes of work function, which depend strongly on the packing, by about 0.14 eV (12%) on average, and by up to 1.6 eV. Finer k-points moved 16 layers' energies by at most 0.02 eV (0.3% on average). The layer is a perfect crystal with at most three molecules in its cell, on a flat face. So small a cell can space the heads unevenly, which overstates a layer's crowding. A real layer has disordered chains, domains and pinholes, and may rebuild the face, as thiolates do on Cu, Ag and Au by binding adatoms. The search started from the stated form of the head, with acidic protons free to move, so another form may be lower. No barrier to forming the layer, or to its falling apart, was calculated. The energies leave out the entropy that a gas loses on binding, and any solvent, so they don't by themselves say which density forms. ", "face": {"name": "bare RuAl(110)", "made": "The slab was cut from the bulk crystal, with 4 atomic layers. The lowest 2 are held at the bulk's places. It keeps the lattice constants of r²SCAN+rVV10, and was relaxed again in each layer's own cell.", "caveat": "In r²SCAN+rVV10 this slab is slightly lower with weak magnetic moments, which may be an artefact of the functional."}, "molecule": {"formula": "C₂H₆S", "smiles": "SCC", "R": "ethyl"}, "equation": "R–SH → RS* + ½ H₂", "notation": "* marks what is on the face, and a negative energy is downhill from the clean face and the gas. A tilt is from the face's normal, and the thickness runs from the clean face's highest atom to each molecule's highest, both other than H, and is averaged over the cell's molecules. The change of work function is that of the vacuum level over the face, against that under the slab.", "layers": [{"molecules_per_nm²": 5.32, "area_per_molecule_Å²": 18.8, "molecules_in_the_cell": 2, "k_points": "6×8", "energy_of_the_equation_per_molecule_eV": {"rev-vdW-DF2": -2.12, "r²SCAN+rVV10": -2.21, "optB88-vdW": -2.1, "BEEF-vdW": -1.7}, "energy_per_area_in_rev-vdW-DF2_eV_per_nm²": -11.3, "change_of_work_function_eV": {"rev-vdW-DF2": -1.38, "r²SCAN+rVV10": -1.39, "optB88-vdW": -1.33, "BEEF-vdW": -1.24}, "work_function_of_the_clean_slab_eV": {"rev-vdW-DF2": 4.94, "r²SCAN+rVV10": 4.81, "optB88-vdW": 4.91, "BEEF-vdW": 4.91}, "thickness_Å": 4.2, "each_molecule's_bonds_to_the_face_Å": ["S–Ru 2.31, S–Ru 2.38", "S–Ru 2.31, S–Ru 2.38"], "packings_relaxed_with_the_potential": 63, "DFT's_other_packings_above_it_eV_per_molecule": [0.02, 0.15]}, {"molecules_per_nm²": 3.99, "area_per_molecule_Å²": 25.1, "molecules_in_the_cell": 1, "k_points": "9×9", "energy_of_the_equation_per_molecule_eV": {"rev-vdW-DF2": -2.26, "r²SCAN+rVV10": -2.39, "optB88-vdW": -2.23, "BEEF-vdW": -1.86}, "energy_per_area_in_rev-vdW-DF2_eV_per_nm²": -9.0, "change_of_work_function_eV": {"rev-vdW-DF2": -1.26, "r²SCAN+rVV10": -1.28, "optB88-vdW": -1.22, "BEEF-vdW": -1.12}, "work_function_of_the_clean_slab_eV": {"rev-vdW-DF2": 4.95, "r²SCAN+rVV10": 4.81, "optB88-vdW": 4.92, "BEEF-vdW": 4.91}, "thickness_Å": 3.9, "each_molecule's_bonds_to_the_face_Å": ["S–Ru 2.34, S–Ru 2.34"], "packings_relaxed_with_the_potential": 53, "DFT's_other_packings_above_it_eV_per_molecule": [0.0]}, {"molecules_per_nm²": 3.19, "area_per_molecule_Å²": 31.3, "molecules_in_the_cell": 2, "k_points": "4×8", "energy_of_the_equation_per_molecule_eV": {"rev-vdW-DF2": -2.18, "r²SCAN+rVV10": -2.26, "optB88-vdW": -2.15, "BEEF-vdW": -1.78}, "energy_per_area_in_rev-vdW-DF2_eV_per_nm²": -7.0, "change_of_work_function_eV": {"rev-vdW-DF2": -1.07, "r²SCAN+rVV10": -1.09, "optB88-vdW": -1.04, "BEEF-vdW": -0.95}, "work_function_of_the_clean_slab_eV": {"rev-vdW-DF2": 4.94, "r²SCAN+rVV10": 4.82, "optB88-vdW": 4.92, "BEEF-vdW": 4.91}, "thickness_Å": 4.1, "each_molecule's_bonds_to_the_face_Å": ["S–Ru 2.31, S–Ru 2.37", "S–Ru 2.31, S–Ru 2.39"], "packings_relaxed_with_the_potential": 59, "DFT's_other_packings_above_it_eV_per_molecule": [0.02, 0.02, 0.02]}], "between_the_densities": {"molecules_per_nm²_with_the_lowest_energy_per_molecule": {"rev-vdW-DF2": 3.99, "r²SCAN+rVV10": 3.99, "optB88-vdW": 3.99, "BEEF-vdW": 3.99}, "one_density_is_within_0.05_eV_of_the_lowest_in_every_method": true, "energy_of_each_added_molecule_eV": {"from 3.19 to 3.99 per nm²": {"rev-vdW-DF2": -2.6, "r²SCAN+rVV10": -2.9, "optB88-vdW": -2.5, "BEEF-vdW": -2.2}, "from 3.99 to 5.32 per nm²": {"rev-vdW-DF2": -1.7, "r²SCAN+rVV10": -1.7, "optB88-vdW": -1.7, "BEEF-vdW": -1.2}}, "note": "An added molecule's energy is a small difference between two layers, which magnifies their errors several times."}, "structure_of_one_layer": {"molecules_per_nm²": 5.32, "cell_Å": [[-5.954, 4.21, 0.0], [-2.977, -4.21, 0.0], [0.0, 0.0, 30.0]], "atoms_Å": ["Ru -2.98 2.10 1.00 held", "Al -1.49 0.00 1.00 held", "Ru -2.98 0.00 3.10 held", "Al -4.47 -2.10 3.10 held", "Ru -2.98 2.10 5.20", "Al -4.46 -0.00 5.18", "Ru -6.00 -0.01 7.37", "Al -4.49 2.03 7.29", "Ru -2.98 -2.10 1.00 held", "Al -7.44 0.00 1.00 held", "Ru 0.00 0.00 3.10 held", "Al -1.49 -2.10 3.10 held", "Ru -2.97 -2.11 5.22", "Al -1.48 0.01 5.25", "Ru -2.93 0.04 7.40", "Al -4.45 -2.02 7.28", "Ru -5.95 2.10 1.00 held", "Al -4.47 0.00 1.00 held", "Ru -5.95 0.00 3.10 held", "Al -4.47 2.10 3.10 held", "Ru -5.96 2.11 5.21", "Al -7.45 -0.01 5.24", "Ru -2.97 -4.18 7.68", "Al -1.49 -2.09 7.24", "S -7.23 -0.29 9.31", "C -7.05 1.02 10.60", "C -5.67 0.95 11.24", "H -7.22 2.01 10.14", "H -7.85 0.83 11.33", "H -5.52 -0.00 11.78", "H -5.55 1.77 11.97", "H -4.88 1.05 10.48", "S -1.69 0.11 9.34", "C -1.66 1.59 10.47", "C -1.76 1.10 11.92", "H -0.74 2.15 10.28", "H -2.52 2.22 10.20", "H -2.71 0.56 12.09", "H -1.73 1.96 12.61", "H -0.93 0.43 12.18"]}, "run_times": ["rev-vdW-DF2 relaxation of a molecule in VASP, with the learned potential PET-MAD-S choosing the steps, 3 runs (2 to 9 atoms): 160 to 535 s each on 8 vCPUs (AMD EPYC, Intel Xeon).", "single points of a molecule in VASP, in rev-vdW-DF2, optB88-vdW, BEEF-vdW, 2 runs (2 to 9 atoms): 206 to 409 s each on 8 vCPUs (AMD EPYC).", "single points of a molecule in VASP, in r²SCAN+rVV10, 2 runs (2 to 9 atoms): 183 to 461 s each on 8 vCPUs (AMD EPYC).", "search over packings with the learned potential PET-MAD-S and D3, 3 runs (40 to 56 atoms): 159 to 235 s each on 32 vCPUs (Intel Xeon).", "rev-vdW-DF2 relaxation in VASP, with the learned potential PET-MAD-S choosing the steps, 14 runs (16 to 40 atoms): 394 to 1,651 s each on 16 vCPUs (AMD EPYC, Intel Xeon).", "single points in VASP, in rev-vdW-DF2, optB88-vdW, BEEF-vdW, 6 runs (16 to 40 atoms): 1,172 to 3,586 s each on 16 vCPUs (AMD EPYC).", "single points in VASP, in r²SCAN+rVV10, 6 runs (16 to 56 atoms): 1,149 to 3,566 s each on 32 vCPUs (AMD EPYC, Intel Xeon).", "single points in VASP, in rev-vdW-DF2, with spin, 2 runs (24 to 40 atoms): 503 to 798 s each on 16 vCPUs (AMD EPYC).", "search over packings with the learned potential PET-MAD-S and D3 (24 atoms): 83 s on 16 vCPUs (Intel Xeon).", "rev-vdW-DF2 relaxation in VASP, with the learned potential PET-MAD-S choosing the steps, 4 runs (56 atoms): 1,000 to 1,439 s each on 32 vCPUs (AMD EPYC, Intel Xeon).", "single points in VASP, in rev-vdW-DF2, optB88-vdW, BEEF-vdW, 2 runs (56 atoms): 2,679 to 3,156 s each on 32 vCPUs (AMD EPYC).", "single points in VASP, in rev-vdW-DF2, with spin (56 atoms): 688 s on 32 vCPUs (AMD EPYC)."]}